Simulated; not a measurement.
{"reaction": "TiH2Br2 + SiH4 → TiH3Br + SiH3Br", "what": "Exchange of ligands in the gas: Br on Ti changes places with H on the Si of SiH4.", "about": "One reaction of two uncharged molecules in the gas. The first is a precursor for atomic layer or chemical vapour deposition, a fragment of one or the product of its earlier exchanges, and the other a co-reactant, etchant, by-product or radical that it may meet. Such reactions run where doses overlap, and are only analogues of those on a surface. The reaction was listed by rule, so the same pair may react faster in another way, and its molecules may never have been made. Each is taken as a monomer, though some, such as BH3 and many of Al's, dimerise. Formulas show which atoms are joined, and no multiple bonds.", "method": {"program": "PySCF 2.15.1, in Gaussian basis sets with density fitting. Elements beyond Kr have scalar-relativistic core potentials, and lighter ones no relativity.", "search": "The learned potential OrbMol-v2 searched each molecule's shapes, conformers and spins. It sought the path from random guesses with the bonds half made, and by drawing the free molecules together, and followed each saddle down on both sides. Isomers of one complex are taken to interconvert freely.", "structures": "The lowest few forms of each molecule and the lowest path's saddles were relaxed in ωB97X-D3(BJ), in def2-TZVP with def2-SVP on C and H. So were that path's intermediates, and the reactants' complex and the deepest one where the potential binds them by over 34 kJ/mol, in one whole spin. That functional also gave the harmonic vibrations (by finite differences), the dipoles, the Mayer bond orders and the Hirshfeld charges, whose free atoms are spherical, spin-restricted Hartree–Fock ones.", "energies": "Single points on those structures in def2-TZVPD, with no counterpoise correction. ωB97M-V is the main method, and each molecule has the spin that is lowest in it. Open shells are unrestricted, and so is a singlet saddle, pair's complex or molecule with a partly filled d shell, where ωB97X-D3(BJ) finds that lower. Those states were tested for stability only in that functional, from which the others start. The d⁰ molecules of Cr, Ru and Os were tested too, unless a doubt says otherwise, but are taken as open shells only where all four functionals prefer that by 8 kJ/mol or more, since exact exchange favours it. Other singlet molecules are restricted and untested. r²SCAN has no exact exchange, and usually puts barriers too low. Spin–orbit coupling is left out, but for the levels of free O, OH and halogen atoms, which are from separate first-order PBE0 runs in our DFT code.", "CCSD(T)": "On restricted Hartree–Fock orbitals with a frozen core, in def2-TZVPP, plus MP2's change on going to def2-QZVPP. It isn't extrapolated to a complete basis. Transition metals' outer s and p shells, and the d shells of Ga to Br and In to I, are correlated in these valence bases with no counterpoise correction, which overbinds their saddles and complexes (by up to 26 kJ/mol, or 39%, in a few tests in MP2).", "thermal_terms": "Ideal gases at 1 bar, of rigid rotors with unscaled harmonic vibrations, each in one conformer. The entropy of modes under about 100 cm⁻¹ is damped by Grimme's formula. All the methods share these terms.", "rates": "Transition-state theory from the free reactants over each saddle, with Eckart's tunnelling. That is in series with their meeting, as hard spheres 5 Å across, and with the products' parting, by detailed balance with such a meeting (or for a single product, with its falling apart at kT/h). They're forward rates, in the limit of high pressure, with any complex in a steady state. An error of 10 kJ/mol changes one eightfold at 300 °C. The shared entropies' error can be tenfold too, and isn't in the spread."}, "known_errors": ["Against measurements on small molecules, ωB97M-V missed three of our five marks. Its reaction enthalpies are off by 7 kJ/mol on average (8%) in 27 cases with no transition metal, which passed, and by 20 (24%) in 14 with one, which missed. Its 16 rates of abstraction are off threefold on average, which passed. Its 12 other rates are off twentyfold, and their changes between like cases by 106%, which missed. The worst are its only two of transition metals: Ti(NMe2)4 with NH3 is ten million times too slow, for no known reason, and Fe(CO)4 with H2, which changes spin, 20,000 times too fast. Its 20 activation energies are off by 7 kJ/mol (42%), which missed. In that order CCSD(T), which lacks that Ti case, is off by 6%, 16%, elevenfold, eightfold and 21%. Four more cases have no calculated rate. Nearly all the rates are of silanes and germanes, and none is of Mo, W, Ru, Rh or Ir, nor of an exchange between centres, a silylation, an addition to an oxo or a transfer of O.", "In 47 random cases with a rate, most of them small, a separate search from other random starts gave one over ten times higher in 1 (2%), by 300,000 times, and over ten times lower in 2.", "DFT refines only the potential's lowest saddle for a stage, unless that fails. "], "molecules": {"TiH2Br2": {"spin": "singlet", "reacting_bonds": ["Ti–Br 2.31 Å, order 1.17"], "dipole_D": 0.24, "symmetry_number": 2}, "SiH4": {"spin": "singlet", "reacting_bonds": ["Si–H 1.48 Å, order 0.96"], "charges_e": ["Si +0.29"], "dipole_D": 0.0, "symmetry_number": 12}, "TiH3Br": {"spin": "singlet", "reacting_bonds": ["Ti–H 1.68 Å, order 0.97"], "dipole_D": 0.68, "symmetry_number": 3}, "SiH3Br": {"spin": "singlet", "reacting_bonds": ["Si–Br 2.21 Å, order 1.13"], "charges_e": ["Si +0.31"], "dipole_D": 1.37, "symmetry_number": 3}}, "reaction_enthalpy_at_298_K_kJ_mol": {"ωB97M-V": 116.7, "PW6B95-D3(BJ)": 126.7, "PBE0-D3(BJ)": 125.1, "r²SCAN-D4": 133.9, "CCSD(T)": 135.5, "range": "18.8 kJ/mol, 15% of their mean size", "signs": "agree"}, "of_which_zero_point_kJ_mol": -2.8, "reaction_entropy_at_298_K_J_mol_K": 10.7, "ωB97M-V_reaction_free_energy_at_1_bar_kJ_mol": {"100 °C": 112.4, "200 °C": 110.9, "300 °C": 109.2, "400 °C": 107.4}, "paths": [{"whole_spin": "singlet", "tries": 64, "path": "The lowest found. A lower one may exist.", "stages": [{"no_barrier": "On the potential the free products can fall together into the reactants' complex with no barrier. ωB97X-D3(BJ) single points at 19 places on that approach, from +1 to -179 kJ/mol over those molecules in their lowest spins, show none over 4 kJ/mol, though one between two of them wouldn't show, and that functional and basis tend to bind more than ωB97M-V does."}]}], "rates": {"no_saddle": "The methods enter only by the reaction's free energy, so their agreement says nothing of the rate's error.", "°C": [100, 200, 300, 400], "log10_rate_constant_cm3_per_molecule_and_s": {"ωB97M-V": [-25.3, -21.7, -19.4, -17.8], "PW6B95-D3(BJ)": [-26.7, -22.8, -20.3, -18.5], "PBE0-D3(BJ)": [-26.5, -22.7, -20.2, -18.4], "r²SCAN-D4": [-27.7, -23.6, -21.0, -19.1], "CCSD(T)": [-27.9, -23.8, -21.1, -19.2], "range": [2.6, 2.1, 1.7, 1.4]}, "ωB97M-V_log10_chance_per_collision": [-15.9, -12.4, -10.1, -8.5], "ωB97M-V_limited_at_300_°C_by": "the products' parting, so this is only a ceiling, and the need to line up can make the real rate far lower"}, "doubts": ["Some of these results are doubtful; see the notes after them."], "notes_on_the_results": {"doubts": ["In DFT a singlet complex of the two, or a descent from their saddle, relaxed to a form with a new H–H bond, which isn't listed. So the pair may lose H2 instead of giving these products."]}, "run_times": ["search over shapes, conformers and spins, with the learned potential OrbMol-v2, 4 runs (5 atoms): 13 to 18 s each on 4 vCPUs (AMD EPYC, Intel Xeon).", "ωB97X-D3(BJ) relaxations and vibrations, and single points in four functionals, in PySCF (5 atoms): 139 s on 8 vCPUs (Intel Xeon).", "ωB97X-D3(BJ) relaxations and vibrations, and single points in four functionals, in PySCF, 3 runs (5 atoms): 24 to 60 s each on 4 vCPUs (AMD EPYC).", "search for a reaction's path, with the learned potential OrbMol-v2 (10 atoms): 150 s on 16 vCPUs (AMD EPYC).", "ωB97X-D3(BJ) single points along a path, in PySCF (10 atoms): 177 s on 8 vCPUs (AMD EPYC).", "ωB97X-D3(BJ) relaxation of a complex, in PySCF (10 atoms): 359 s on 8 vCPUs (AMD EPYC).", "CCSD(T) in a triple-zeta basis, and MP2 in that and a quadruple-zeta one, in PySCF (5 atoms): 159 s on 8 vCPUs (AMD EPYC).", "CCSD(T) in a triple-zeta basis, and MP2 in that and a quadruple-zeta one, in PySCF, 3 runs (5 atoms): 31 to 130 s each on 4 vCPUs (AMD EPYC)."]}